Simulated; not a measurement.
{"material": "Fm-3m Ag(111) on P4₁2₁2 TeO₂(101)", "family": "metals on semiconductors and insulators", "design": {"substrate": "TeO2", "film": "Ag", "fit": 1}, "method": "One abrupt interface between two stoichiometric slabs in vacuum, at 0 K, with the film strained to the substrate. Indices are on the axes of each space group's standard setting. Each crystal was relaxed beforehand in r²SCAN+rVV10 in VASP. The learned potential PET-MAD ranked its faces and endings, and with D3 chose the arrangement, and but for magnetic metals and some other magnets set the film's thinning and inner displacements and each slab's far face, which DFT holds as they are. r²SCAN+rVV10 in our DFT code (PAW, 480 eV, dipole correction) relaxed up to 6 Å on each side of the interface, and the same atoms of each slab alone, for up to three pairs of endings. The values are those of the pair with the highest work of separation less the cost of its two cuts, which is the potential's less what the bare slabs gain in DFT. Band edges are those of the unstrained bulk crystals in HSE06, plus any spin–orbit shift from r²SCAN in VASP, lined up by the atoms' potentials in each slab's middle, and followed to the interface along any field there.", "check_against_measurements": {"summary": "The barriers were compared with published measurements on 249 pairs, whatever face was measured and with a pair's two barriers related by its measured gap, and were 0.45 eV off for electrons and 0.53 for holes (root mean square), with the largest misses on wide gaps. Their differences between two substrates under one metal beat predicting none, though for electrons only narrowly without the gaps of over 5 eV, but those between two metals on one substrate didn't: they were 0.44 eV off against 0.38, though 70% of those measured at 0.2 eV or more had the right sign. The works were compared with those of 62 pairs, mostly from liquid drops on ceramics or glass and then raised by 28% (the median by which the solid metals' calculated surface energies exceed their liquids' measured surface tensions), and were 0.76 J/m² too high on average, most of all on nitrides, SiC and diamond, and their differences were worse than predicting none (1.04 against 0.54 J/m²). The dipole is unchecked. Where two metals' barriers were calculated to differ by 0.65 eV or more, the measured difference was typically a third of that, so a ranking of metals is the calculation's, and may not hold in real contacts. The 25 electron barriers that were calculated at 0.6 eV or less, with 1.5 eV or more for holes, were 0.5 eV too low on average. About a fifth of the library was added after this comparison: most of its magnets, ordered alloys and semimetals, every crystal of over 24 atoms, and those with Pr, Nd or a noble gas. Eleven electron barriers with those metals, seven of them Cr's, were then 0.77 eV off, or 0.43 without Cr on BN, which was 2.2 eV too low. Three more were stopped unfinished.", "properties": {"electron barrier": {"bar": "missed, with an error in a change of substrate of 0.63 eV, against a bar of 0.40 and 1.31 for predicting no change", "least_change_taken_as_resolved": "0.65 eV"}, "hole barrier": {"bar": "missed, with an error in a change of substrate of 0.80 eV, against a bar of 0.40 and 1.71 for predicting no change", "least_change_taken_as_resolved": "0.8 eV"}}, "failed": {"a barrier's change between two metals on one substrate": "an error of 0.44 eV, against a bar of 0.40 and 0.38 for predicting no change", "work of separation": "an error in a change of 1.04 J/m², against a bar of 0.45 and 0.54 for predicting no change"}}, "warnings": ["Nothing tests how far the two crystals would react in time, or whether this interface could be grown. Other faces, endings or oxygen contents can give very different values."], "caution": "Some of these results are doubtful; see the notes after them.", "substrate": {"formula": "TeO2", "space_group": "P4_12_12", "lattice_lengths_A": [4.776, 4.776, 7.6], "face": "(101)", "cells_in_the_ending": 1, "outer_planes_before_relaxing": "TeO₂, TeO at 0.9 Å, O at 1.2 Å, TeO at 1.7 Å", "on_the_relaxed_bare_face": "each element's outermost atom lies at a depth of 0.0 Å for O and 0.1 Å for Te", "hse06_gap_eV": 4.13, "r2scan_rvv10_gap_without_spin_orbit_coupling_eV": 3.46, "spin_orbit_coupling_included": true, "bare_ionisation_energy_eV": 7.07, "bare_electron_affinity_eV": 2.95}, "film": {"formula": "Ag", "space_group": "Fm-3m", "lattice_lengths_A": [4.083, 4.083, 4.083], "face": "(111)", "cells_in_the_ending": 1, "outer_planes_before_relaxing": "Ag, Ag at 2.4 Å", "note": "The lattice lengths are the unstrained crystal's, and the bare levels the strained film's.", "bare_work_function_eV": 4.49}, "fit": "6 cells of Ag(111) on 1 of TeO₂(101), with [1-21] along [010], in 42.9 Å² and 90 atoms; the film is strained by +3.6% and −4.5% in the plane and +0.5% along its normal", "values": {"electron_barrier_eV": 1.25, "hole_barrier_eV": 2.87, "work_of_separation_J_per_m2": 0.61, "shortest_distance_across_A": 2.45, "interface_dipole_eV": 0.29}, "standard_errors": {}, "definitions": {"electron_barrier_eV": "The substrate's conduction edge less the Fermi level.", "hole_barrier_eV": "The Fermi level less the substrate's valence edge.", "work_of_separation_J_per_m2": "The energy to part the interface into two relaxed slabs, with the film still strained.", "shortest_distance_across_A": "The shortest distance between an atom of the substrate and one of the film.", "interface_dipole_eV": "How far joining raises the film's levels against the substrate's, from where a common vacuum level puts them."}, "search": ["the learned potential PET-MAD, with D3's dispersion, relaxed 32 placings, and has a work of separation of 0.74 J/m² for this one", "TeO₂ ends, before relaxing and in one cell of its face, in TeO₂, TeO at 0.9 Å, O at 1.2 Å, TeO at 1.7 Å"], "other_endings": [], "bonding": "shortest distance across 2.45 Å (Ag–O, the film's atom first); contacts within 1.17 times their covalent radii and 0.7 Å of both atoms' shortest: Ag–O 4.7 per nm² at 2.45–2.46 Å, Ag–Te 4.7 per nm² at 2.92–2.94 Å", "structure": {"cell_A": [[4.776, 0.0, 0.0], [0.0, 8.976, 0.0], [0.0, 0.0, 44.8]], "symbols": "Te O O O Te O O Te O O O Te Te O O O Te O O Te O O O Te Te O O O Te O O Te O O O Te Te O O O Te O O Te O O O Te Te O O O Te O O Te O O O Te Ag Ag Ag Ag Ag Ag Ag Ag Ag Ag Ag Ag Ag Ag Ag Ag Ag Ag Ag Ag Ag Ag Ag Ag Ag Ag Ag Ag Ag Ag", "substrate_atoms": 60, "positions_from_the_learned_potential_A": [[4.73, 7.47, 7.15], [0.72, 5.41, 7.29], [3.87, 0.23, 7.05], [4.03, 2.97, 7.55], [2.68, 1.7, 7.88], [3.37, 6.71, 8.23], [1.03, 8.15, 8.64], [0.17, 4.39, 8.77], [1.56, 3.12, 9.03], [1.62, 5.57, 9.92], [3.11, 1.05, 9.62], [2.27, 7.32, 9.91], [4.69, 1.4, 11.06], [0.66, 7.74, 11.22], [4.13, 3.18, 11.27], [3.63, 5.8, 11.78], [2.5, 4.29, 12.08], [3.54, 0.51, 12.29], [1.16, 1.86, 12.71], [0.11, 7.05, 12.91], [1.23, 5.57, 13.2], [1.73, 8.14, 13.72], [3.04, 3.69, 13.78], [2.28, 0.96, 13.92], [4.67, 3.95, 15.12], [0.66, 1.22, 15.25], [4.12, 5.74, 15.32], [3.62, 8.32, 15.84], [2.5, 6.83, 16.13], [3.54, 3.05, 16.33], [1.16, 4.4, 16.75], [0.11, 0.62, 16.95], [1.23, 8.11, 17.24], [1.73, 1.71, 17.76], [3.04, 6.23, 17.83], [2.28, 3.5, 17.96], [4.67, 6.49, 19.16], [0.66, 3.76, 19.29], [4.12, 8.29, 19.36], [3.62, 1.88, 19.88], [2.5, 0.4, 20.17], [3.54, 5.59, 20.37], [1.16, 6.94, 20.79], [0.1, 3.17, 21.01], [1.23, 1.66, 21.33], [1.75, 4.25, 21.83], [3.05, 8.71, 21.87], [2.31, 6.05, 22.0], [4.69, 0.13, 23.12], [0.75, 6.35, 23.49], [4.01, 1.88, 23.23], [3.86, 4.38, 24.09], [2.54, 3.03, 24.34], [3.54, 8.23, 24.43], [1.11, 0.73, 24.77], [0.23, 5.74, 25.21], [1.5, 4.38, 25.64], [1.58, 7.14, 26.01], [3.16, 2.1, 25.87], [2.41, 8.92, 25.92], [4.15, 7.02, 37.75], [1.06, 7.02, 35.38], [0.36, 8.51, 33.03], [4.46, 7.0, 30.71], [1.38, 6.99, 28.41], [4.15, 1.03, 37.75], [1.06, 1.04, 35.38], [0.36, 2.53, 33.03], [4.45, 1.07, 30.7], [1.35, 1.06, 28.42], [1.76, 8.52, 37.75], [3.44, 8.52, 35.38], [2.75, 1.03, 33.03], [2.06, 8.51, 30.72], [3.81, 8.51, 28.44], [4.15, 4.03, 37.75], [1.06, 4.03, 35.38], [0.36, 5.52, 33.03], [4.47, 4.01, 30.62], [1.38, 4.03, 28.22], [1.76, 2.53, 37.75], [3.44, 2.53, 35.38], [2.75, 4.03, 33.03], [2.09, 2.56, 30.66], [3.76, 2.55, 28.22], [1.76, 5.52, 37.75], [3.44, 5.52, 35.38], [2.75, 7.02, 33.03], [2.08, 5.5, 30.68], [3.77, 5.52, 28.32]], "relaxed_positions_A": [[4.73, 7.47, 7.15], [0.72, 5.41, 7.29], [3.87, 0.23, 7.05], [4.03, 2.97, 7.55], [2.68, 1.7, 7.88], [3.37, 6.71, 8.23], [1.03, 8.15, 8.64], [0.17, 4.39, 8.77], [1.56, 3.12, 9.03], [1.62, 5.57, 9.92], [3.11, 1.05, 9.62], [2.27, 7.32, 9.91], [4.69, 1.4, 11.06], [0.66, 7.74, 11.22], [4.13, 3.18, 11.27], [3.63, 5.8, 11.78], [2.5, 4.29, 12.08], [3.54, 0.51, 12.29], [1.16, 1.86, 12.71], [0.11, 7.05, 12.91], [1.23, 5.57, 13.2], [1.73, 8.14, 13.72], [3.04, 3.69, 13.78], [2.28, 0.96, 13.92], [4.67, 3.95, 15.12], [0.66, 1.22, 15.25], [4.12, 5.74, 15.32], [3.62, 8.32, 15.84], [2.5, 6.83, 16.13], [3.54, 3.05, 16.33], [1.16, 4.4, 16.75], [0.11, 0.62, 16.95], [1.23, 8.11, 17.24], [1.73, 1.71, 17.76], [3.04, 6.23, 17.83], [2.28, 3.5, 17.96], [4.67, 6.49, 19.16], [0.66, 3.76, 19.29], [4.12, 8.29, 19.36], [3.62, 1.88, 19.88], [2.5, 0.4, 20.17], [3.54, 5.59, 20.37], [1.16, 6.94, 20.79], [0.11, 3.17, 21.01], [1.23, 1.67, 21.31], [1.74, 4.26, 21.82], [3.04, 8.72, 21.86], [2.3, 6.05, 22.01], [4.69, 0.12, 23.13], [0.75, 6.34, 23.45], [4.02, 1.87, 23.25], [3.84, 4.39, 24.07], [2.55, 3.02, 24.35], [3.57, 8.21, 24.43], [1.14, 0.68, 24.72], [0.23, 5.74, 25.17], [1.49, 4.38, 25.59], [1.62, 7.1, 25.98], [3.15, 2.14, 25.89], [2.39, 8.88, 25.93], [4.04, 6.98, 37.81], [0.95, 6.98, 35.44], [0.26, 8.48, 33.09], [4.43, 6.96, 30.76], [1.38, 6.94, 28.41], [4.04, 1.0, 37.81], [0.95, 1.0, 35.44], [0.26, 2.49, 33.09], [4.41, 1.03, 30.74], [1.35, 1.01, 28.43], [1.66, 8.48, 37.81], [3.34, 8.48, 35.44], [2.64, 1.0, 33.09], [2.03, 8.47, 30.76], [3.81, 8.46, 28.47], [4.04, 3.99, 37.81], [0.95, 3.99, 35.44], [0.26, 5.49, 33.09], [4.44, 3.96, 30.67], [1.38, 3.99, 28.26], [1.66, 2.49, 37.81], [3.34, 2.5, 35.44], [2.64, 3.99, 33.09], [2.05, 2.51, 30.7], [3.76, 2.51, 28.24], [1.66, 5.49, 37.81], [3.34, 5.49, 35.44], [2.64, 6.98, 33.09], [2.04, 5.46, 30.71], [3.78, 5.47, 28.37]], "largest_force_eV_per_A": 0.037}, "notes_on_the_results": {"known_limit": "Against measurements of liquid metals on crystals with a gap, this method's works of separation did worse than predicting no change. They are those of ideal, clean faces, and can be many times the measured ones, above all on diamond, SiC and nitrides. "}, "run_times": ["structure search with the learned potential PET-MAD and D3 (90 atoms): 229 s on 16 vCPUs (AMD EPYC).", "r²SCAN+rVV10 potentials and edges of a bulk crystal in our DFT code (12 atoms): 5 s on 16 vCPUs (AMD EPYC).", "HSE06 band edges of a bulk crystal in our DFT code (12 atoms): 10 s on 16 vCPUs (AMD EPYC).", "r²SCAN+rVV10 relaxation of a slab in our DFT code, 3 runs (30 to 90 atoms): 37 to 198 s each on 16 vCPUs (AMD EPYC).", "r²SCAN+rVV10 single point of a slab in our DFT code, 3 runs (30 to 90 atoms): 48 to 187 s each on 16 vCPUs (AMD EPYC, Intel Xeon)."]}